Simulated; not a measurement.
{"material": "F-43m InSb(111)A on R-3 ZnTiO₃(0001)", "family": "junctions of semiconductors and insulators", "design": {"substrate": "ZnTiO3", "film": "InSb", "fit": 1}, "method": "One abrupt interface between two stoichiometric slabs in vacuum, at 0 K, with the film strained to the substrate. Indices are on the axes of each space group's standard setting. Each crystal was relaxed beforehand in r²SCAN+rVV10 in VASP. The learned potential PET-MAD ranked its faces and endings, and with D3 chose the arrangement, and but for magnetic metals and some other magnets set the film's thinning and inner displacements and each slab's far face, which DFT holds as they are. r²SCAN+rVV10 in our DFT code (PAW, 480 eV, dipole correction) relaxed up to 6 Å on each side of the interface, and the same atoms of each slab alone, for up to three pairs of endings. The values are those of the pair with the highest work of separation less the cost of its two cuts, which is the potential's less what the bare slabs gain in DFT. Band edges are those of the unstrained bulk crystals in HSE06, plus any spin–orbit shift, lined up by the atoms' potentials in each slab's middle, and followed to the interface along any field there. The spin–orbit shifts of InSb are HSE06's own, on that build. They're how far the whole zone's edges move, against the mean potential, when the coupling is turned on. The spin–orbit shifts of ZnTiO₃ are from r²SCAN in VASP. A bare slab's levels follow its field only until a band edge reaches the Fermi level, but the dipole follows it all the way, as the joined cell's levels do.", "check_against_measurements": {"summary": "The valence offsets were compared with published measurements on 103 pairs, whatever face was measured, and the conduction offsets on 40, many of them derived from measured gaps. They were 0.91 and 0.93 eV off (root mean square). Half of the valence offsets were within 0.38 eV, but 19 missed by over 1 eV, and the worst by 3.9 eV. Sorted afterwards, those with a face that is said to be made neutral by a partly filled plane, or with a warning of a field, did no better than predicting no change, and those with a gap of over 6 eV were about 1.2 eV off. The work and the dipole are unchecked. About a fifth of the library was added after this comparison: most of its magnets, ordered alloys and semimetals, every crystal of over 24 atoms, and those with Pr, Nd or a noble gas.", "properties": {"valence offset": {"bar": "missed, with a mean error in a change of 0.92 eV, against a bar of 0.35 and 1.76 for predicting no change", "least_change_taken_as_resolved": "0.95 eV"}, "conduction offset": {"bar": "missed, with a mean error in a change of 0.70 eV, against a bar of 0.35 and 1.42 for predicting no change", "least_change_taken_as_resolved": "0.95 eV"}}}, "known_limit": "Our DFT code often warns that a k-mesh, which is shifted off Γ, lacks the crystal's symmetry. For 107 bulk crystals with that warning, the HSE06 gaps were within 0.1 eV of VASP's. Its effect on the slabs is untested.", "warnings": ["Nothing tests how far the two crystals would react in time, or whether this interface could be grown. Other faces, endings or oxygen contents can give very different values."], "caution": "Some of these results are doubtful; see the notes after them.", "substrate": {"formula": "ZnTiO3", "space_group": "R-3", "lattice_lengths_A": [5.069, 5.069, 13.822], "face": "(0001)", "cells_in_the_ending": 1, "outer_planes_before_relaxing": "Zn, O₃ at 0.8 Å, Ti at 1.6 Å, Ti at 2.2 Å", "on_the_relaxed_bare_face": "each element's outermost atom lies at a depth of 0.0 Å for Zn, 0.2 Å for O and 1.1 Å for Ti", "hse06_gap_eV": 4.74, "r2scan_rvv10_gap_without_spin_orbit_coupling_eV": 3.45, "spin_orbit_coupling_included": true, "bare_ionisation_energy_eV": 7.41, "bare_electron_affinity_eV": 2.67}, "film": {"formula": "InSb", "space_group": "F-43m", "lattice_lengths_A": [6.528, 6.528, 6.528], "face": "(111)A", "cells_in_the_ending": 4, "outer_planes_before_relaxing": "In₃, Sb₄ at 0.9 Å", "on_the_relaxed_bare_face": "each element's outermost atom lies at a depth of 0.0 Å for In and 0.0 Å for Sb", "note": "The lattice lengths are the unstrained crystal's, and the bare levels the strained film's.", "hse06_gap_eV": 0.06, "r2scan_rvv10_gap_without_spin_orbit_coupling_eV": 0.09, "spin_orbit_coupling_included": true, "bare_ionisation_energy_eV": null, "bare_electron_affinity_eV": null}, "fit": "4 cells of InSb(111)A on 3 of ZnTiO₃(0001), with [01-1] along [10-10], in 66.8 Å² and 168 atoms; the film is strained by −4.9% and −4.9% in the plane and +3.4% along its normal", "values": {"valence_offset_eV": 3.63, "conduction_offset_eV": -1.04, "work_of_separation_J_per_m2": 0.82, "shortest_distance_across_A": 2.35, "interface_dipole_eV": 0.27, "alignment": "straddling (type I), with the lower conduction edge in InSb and the higher valence edge in InSb"}, "standard_errors": {"valence_offset_eV": 0.05, "conduction_offset_eV": 0.05, "interface_dipole_eV": 0.05}, "definitions": {"valence_offset_eV": "The film's valence edge less the substrate's.", "conduction_offset_eV": "The film's conduction edge less the substrate's.", "work_of_separation_J_per_m2": "The energy to part the interface into two relaxed slabs, with the film still strained.", "shortest_distance_across_A": "The shortest distance between an atom of the substrate and one of the film.", "interface_dipole_eV": "How far joining raises the film's levels against the substrate's, from where a common vacuum level puts them.", "standard_errors": "Rough allowances for tied endings, a field in a slab, charge in r²SCAN's bands or a semimetal's gap on the k-mesh. They aren't statistical, and leave out the method's own error."}, "search": ["the learned potential PET-MAD, with D3's dispersion, relaxed 32 placings of 2 pairs of endings, and has a work of separation of 0.81 J/m² for this one", "ZnTiO₃ ends, before relaxing and in one cell of its face, in Zn, O₃ at 0.8 Å, Ti at 1.6 Å, Ti at 2.2 Å", "InSb(111)A is made neutral by a partly filled outer plane, and ends, before relaxing and in 4 cells of its face, in In₃, Sb₄ at 0.9 Å"], "other_endings": ["in the same DFT with InSb ending in Sb, In₄ at 2.8 Å, which ranks 0.62 J/m² behind: valence offset +3.03 eV, conduction offset −1.64 eV, dipole +0.15 eV and work of separation 0.37 J/m², with Sb–O nearest across (its joined cell's furthest atom, of Sb, moved 1.30 Å; less sure, for next to no gap in the joined cell, a rearranged joined cell and a rearranged bare slab)"], "bonding": "shortest distance across 2.35 Å (In–O, the film's atom first); contacts within 1.17 times their covalent radii and 0.7 Å of both atoms' shortest: In–O 4.5 per nm² at 2.35–2.37 Å, Sb–Zn 4.5 per nm² at 2.63–2.95 Å", "structure": {"cell_A": [[0.0, 8.78, 0.0], [-7.604, -4.39, 0.0], [0.0, 0.0, 56.0]], "symbols": "Zn O O O Ti Ti O O O Zn Zn O O O Ti Ti O O O Zn Zn O O O Ti Ti O O O Zn Zn O O O Ti Ti O O O Zn Zn O O O Ti Ti O O O Zn Zn O O O Ti Ti O O O Zn Zn O O O Ti Ti O O O Zn Zn O O O Ti Ti O O O Zn Zn O O O Ti Ti O O O Zn Zn O O O Ti Ti O O O Zn Zn O O O Ti Ti O O O Zn Zn O O O Ti Ti O O O Zn In Sb Sb Sb Sb In In In In Sb Sb Sb Sb In In In In Sb Sb Sb Sb In In In In Sb Sb Sb Sb In In In In Sb Sb Sb Sb In In In In Sb Sb Sb Sb In In In", "substrate_atoms": 120, "positions_from_the_learned_potential_A": [[-5.07, -0.0, 7.54], [-1.86, 0.05, 7.77], [-1.65, 2.76, 7.77], [-4.1, 1.58, 7.77], [-5.07, 2.92, 8.6], [-2.54, 1.46, 9.09], [-5.79, 4.33, 9.95], [-5.93, 1.6, 9.95], [-3.49, 2.84, 9.95], [-5.07, -0.0, 10.81], [-5.07, 2.93, 11.53], [-1.83, 3.0, 12.38], [-4.22, 1.3, 12.38], [-1.55, 0.09, 12.38], [-2.53, 1.46, 13.19], [-5.07, -0.0, 13.75], [-3.23, 2.85, 14.57], [-3.39, 0.16, 14.57], [-0.98, 1.38, 14.57], [-5.07, 2.93, 15.4], [-2.53, 1.46, 16.15], [-4.37, 1.54, 16.98], [-4.22, 4.23, 16.98], [-6.62, 3.01, 16.98], [-5.07, -0.0, 17.8], [-5.07, 2.93, 18.36], [-5.77, 1.39, 19.17], [-3.39, 3.09, 19.17], [-6.05, 4.3, 19.17], [-2.52, 1.46, 19.94], [-5.07, -0.0, 20.67], [-1.85, 0.06, 21.6], [-1.66, 2.77, 21.54], [-4.16, 1.51, 21.67], [-5.09, 2.97, 22.47], [-2.54, 1.55, 22.87], [-5.77, 4.35, 23.73], [-6.01, 1.66, 23.88], [-3.45, 2.91, 23.68], [-5.06, 0.0, 23.74], [-0.0, -0.0, 7.54], [-4.39, 4.44, 7.77], [-4.19, -1.63, 7.77], [-6.64, -2.81, 7.77], [-0.0, 2.92, 8.6], [-5.07, 5.85, 9.09], [-0.72, 4.33, 9.95], [-0.86, 1.6, 9.95], [-6.03, -1.55, 9.95], [-0.0, 8.78, 10.81], [-0.0, 2.93, 11.53], [-4.37, -1.39, 12.38], [-6.75, -3.09, 12.38], [-4.09, 4.48, 12.38], [-5.07, -2.93, 13.19], [-0.0, 0.0, 13.75], [-5.77, -1.54, 14.57], [-5.92, 4.55, 14.57], [-3.52, 5.77, 14.57], [-7.6, -1.46, 15.4], [-5.07, -2.93, 16.15], [-6.9, -2.85, 16.98], [-6.75, -0.16, 16.98], [-1.55, 3.01, 16.98], [-0.0, 0.0, 17.8], [-7.6, -1.46, 18.36], [-0.7, 1.39, 19.17], [-5.92, -1.3, 19.17], [-0.98, 4.3, 19.17], [-5.09, -2.94, 19.95], [-0.0, 0.01, 20.74], [-4.38, 4.46, 21.55], [-4.22, -1.52, 21.71], [-6.63, -2.82, 21.59], [-0.02, 2.89, 22.48], [-4.99, 5.82, 22.9], [-0.79, 4.35, 23.69], [-0.89, 1.63, 23.73], [-6.04, -1.63, 23.9], [-0.01, 0.01, 24.25], [-2.54, 4.39, 7.54], [-6.93, 0.05, 7.77], [-6.72, 2.76, 7.77], [-1.57, 5.97, 7.77], [-2.54, 7.31, 8.6], [-0.0, 5.85, 9.09], [-3.25, -0.06, 9.95], [-3.4, 5.99, 9.95], [-0.96, 7.23, 9.95], [-2.54, 4.39, 10.81], [-2.54, 7.32, 11.53], [-6.9, 3.0, 12.38], [-1.68, 5.69, 12.38], [-6.62, 0.09, 12.38], [-0.0, 5.85, 13.19], [-2.53, 4.39, 13.75], [-0.7, 7.24, 14.57], [-0.85, 4.55, 14.57], [-6.05, 1.38, 14.57], [-2.53, 7.32, 15.4], [-0.0, 5.85, 16.15], [-1.83, 5.93, 16.98], [-1.68, -0.16, 16.98], [-4.09, -1.38, 16.98], [-2.53, 4.39, 17.8], [-2.53, -1.46, 18.36], [-3.23, 5.78, 19.17], [-0.85, 7.48, 19.17], [-3.52, -0.09, 19.17], [-7.6, 1.48, 19.94], [-2.53, 4.4, 20.73], [-6.82, 0.04, 21.68], [-6.73, 2.77, 21.59], [-1.57, 5.97, 21.56], [-2.49, 7.32, 22.5], [-0.07, 5.81, 22.87], [-3.16, 0.01, 23.9], [-3.37, 5.92, 23.73], [-0.95, 7.21, 23.74], [-2.53, 4.38, 24.67], [-5.1, 4.55, 48.46], [-2.59, 4.55, 46.35], [-6.36, -2.05, 46.36], [-6.36, 2.38, 46.35], [-2.57, 0.17, 46.52], [-1.33, 6.81, 45.24], [-5.04, 0.16, 45.23], [-5.1, 4.56, 45.1], [-1.33, 2.3, 45.24], [-1.31, 6.76, 42.36], [-5.11, 0.18, 42.36], [-5.11, 4.57, 42.36], [-1.31, 2.37, 42.36], [-0.04, 0.17, 41.28], [-3.84, 2.37, 41.28], [-3.84, -2.02, 41.28], [-0.04, 4.56, 41.28], [-0.04, 0.18, 38.47], [-3.84, 2.37, 38.47], [-3.84, -2.02, 38.47], [-0.04, 4.57, 38.47], [-6.38, -2.02, 37.38], [-2.58, 4.56, 37.38], [-2.58, 0.17, 37.38], [-6.38, 2.37, 37.38], [-6.38, -2.02, 34.57], [-2.58, 4.57, 34.57], [-2.58, 0.18, 34.57], [-6.38, 2.37, 34.57], [-5.11, 0.17, 33.49], [-1.31, 6.76, 33.49], [-1.31, 2.37, 33.49], [-5.11, 4.56, 33.49], [-5.11, 0.23, 30.66], [-1.36, 6.71, 30.71], [-1.29, 2.39, 30.7], [-5.06, 4.57, 30.71], [-3.8, 2.4, 29.54], [-0.03, 0.13, 29.74], [-0.04, 4.58, 29.54], [-3.88, -1.98, 29.55], [-3.54, 2.65, 26.75], [-0.01, 0.09, 26.89], [-0.43, 4.57, 26.77], [-3.68, 6.33, 26.81], [-6.32, -1.89, 26.16], [-6.17, 2.13, 26.12], [-2.75, 0.05, 26.16]], "relaxed_positions_A": [[-5.07, -0.0, 7.54], [-1.86, 0.05, 7.77], [-1.65, 2.76, 7.77], [-4.1, 1.58, 7.77], [-5.07, 2.92, 8.6], [-2.54, 1.46, 9.09], [-5.79, 4.33, 9.95], [-5.93, 1.6, 9.95], [-3.49, 2.84, 9.95], [-5.07, -0.0, 10.81], [-5.07, 2.93, 11.53], [-1.83, 3.0, 12.38], [-4.22, 1.3, 12.38], [-1.55, 0.09, 12.38], [-2.53, 1.46, 13.19], [-5.07, 0.0, 13.75], [-3.23, 2.85, 14.57], [-3.39, 0.16, 14.57], [-0.98, 1.38, 14.57], [-5.07, 2.93, 15.4], [-2.53, 1.46, 16.15], [-4.37, 1.54, 16.98], [-4.22, 4.23, 16.98], [-6.62, 3.01, 16.98], [-5.07, 0.0, 17.8], [-5.07, 2.93, 18.36], [-5.77, 1.39, 19.17], [-3.39, 3.09, 19.17], [-6.05, 4.3, 19.17], [-2.53, 1.45, 19.99], [-5.07, -0.0, 20.71], [-1.85, 0.06, 21.59], [-1.66, 2.76, 21.54], [-4.15, 1.52, 21.65], [-5.08, 2.97, 22.48], [-2.55, 1.54, 22.9], [-5.78, 4.35, 23.73], [-5.99, 1.66, 23.89], [-3.45, 2.91, 23.67], [-5.07, 0.0, 23.91], [-0.0, -0.0, 7.54], [-4.39, 4.44, 7.77], [-4.19, -1.63, 7.77], [-6.64, -2.81, 7.77], [-0.0, 2.92, 8.6], [-5.07, 5.85, 9.09], [-0.72, 4.33, 9.95], [-0.86, 1.6, 9.95], [-6.03, -1.55, 9.95], [-0.0, 8.78, 10.81], [-0.0, 2.93, 11.53], [-4.37, -1.39, 12.38], [-6.75, -3.09, 12.38], [-4.09, 4.48, 12.38], [-5.07, -2.93, 13.19], [0.0, 0.0, 13.75], [-5.77, -1.54, 14.57], [-5.92, 4.55, 14.57], [-3.52, 5.77, 14.57], [-7.6, -1.46, 15.4], [-5.07, -2.93, 16.15], [-6.9, -2.85, 16.98], [-6.75, -0.16, 16.98], [-1.55, 3.01, 16.98], [0.0, 0.0, 17.8], [-7.6, -1.46, 18.36], [-0.7, 1.39, 19.17], [-5.92, -1.3, 19.17], [-0.98, 4.3, 19.17], [-5.09, -2.93, 19.99], [-0.0, 0.0, 20.78], [-4.38, 4.47, 21.55], [-4.22, -1.55, 21.68], [-6.62, -2.81, 21.58], [-0.03, 2.9, 22.48], [-5.0, 5.83, 22.92], [-0.78, 4.34, 23.68], [-0.88, 1.62, 23.72], [-6.04, -1.63, 23.9], [-0.01, 0.01, 24.33], [-2.54, 4.39, 7.54], [-6.93, 0.05, 7.77], [-6.72, 2.76, 7.77], [-1.57, 5.97, 7.77], [-2.54, 7.31, 8.6], [-0.0, 5.85, 9.09], [-3.25, -0.06, 9.95], [-3.4, 5.99, 9.95], [-0.96, 7.23, 9.95], [-2.54, 4.39, 10.81], [-2.54, 7.32, 11.53], [-6.9, 3.0, 12.38], [-1.68, 5.69, 12.38], [-6.62, 0.09, 12.38], [0.0, 5.85, 13.19], [-2.53, 4.39, 13.75], [-0.7, 7.24, 14.57], [-0.85, 4.55, 14.57], [-6.05, 1.38, 14.57], [-2.53, 7.32, 15.4], [0.0, 5.85, 16.15], [-1.83, 5.93, 16.98], [-1.68, -0.16, 16.98], [-4.09, -1.38, 16.98], [-2.53, 4.39, 17.8], [-2.53, -1.46, 18.36], [-3.23, 5.78, 19.17], [-0.85, 7.48, 19.17], [-3.52, -0.09, 19.17], [-7.6, 1.48, 19.99], [-2.53, 4.4, 20.75], [-6.84, 0.05, 21.66], [-6.73, 2.76, 21.58], [-1.56, 5.97, 21.55], [-2.49, 7.31, 22.5], [-0.05, 5.82, 22.9], [-3.17, -0.0, 23.9], [-3.37, 5.93, 23.71], [-0.95, 7.22, 23.73], [-2.52, 4.4, 24.7], [-5.1, 4.53, 48.5], [-2.59, 4.53, 46.39], [-6.36, -2.07, 46.4], [-6.36, 2.36, 46.39], [-2.57, 0.14, 46.56], [-1.33, 6.78, 45.28], [-5.04, 0.14, 45.27], [-5.1, 4.54, 45.14], [-1.33, 2.28, 45.28], [-1.31, 6.74, 42.4], [-5.11, 0.15, 42.4], [-5.11, 4.54, 42.4], [-1.31, 2.35, 42.4], [-0.04, 0.15, 41.32], [-3.84, 2.35, 41.32], [-3.84, -2.04, 41.32], [-0.04, 4.54, 41.32], [-0.04, 0.15, 38.51], [-3.84, 2.35, 38.51], [-3.84, -2.04, 38.51], [-0.04, 4.54, 38.51], [-6.38, -2.04, 37.42], [-2.58, 4.54, 37.42], [-2.58, 0.15, 37.42], [-6.38, 2.35, 37.42], [-6.38, -2.04, 34.61], [-2.58, 4.54, 34.61], [-2.58, 0.15, 34.61], [-6.38, 2.35, 34.61], [-5.11, 0.15, 33.53], [-1.31, 6.74, 33.53], [-1.31, 2.35, 33.53], [-5.11, 4.54, 33.53], [-5.11, 0.25, 30.69], [-1.41, 6.67, 30.73], [-1.26, 2.39, 30.73], [-5.03, 4.56, 30.74], [-3.76, 2.4, 29.56], [-0.03, 0.09, 29.86], [-0.03, 4.57, 29.55], [-3.93, -1.97, 29.56], [-3.47, 2.7, 26.75], [-0.02, 0.05, 26.96], [-0.43, 4.59, 26.76], [-3.74, 6.3, 26.81], [-6.38, -1.92, 26.21], [-6.12, 2.13, 26.2], [-2.77, 0.03, 26.24]], "largest_force_eV_per_A": 0.066}, "notes_on_the_results": {"warnings": ["The slab of InSb carries a field, by which its levels are put 0.35 eV lower at the interface than in its middle. The values are less sure for that.", "Alone, the slab of InSb has states deep in its gap, as a face that isn't fully reconstructed does. Its bare levels, the dipole and the work may therefore be far from a real surface's, and so may the line-up where the crystals hardly bond.", "Spin–orbit coupling may close or invert InSb's gap, so its edges may be out by a few tenths of an eV.", "The joined cell has next to no gap in r²SCAN, so the offsets depend on how the states there are filled.", "The comparison with measurements had no search of the whole zone, and took every spin–orbit shift from r²SCAN, so it doesn't test how the edges of InSb are found here."], "why_null": "Values of bare_ionisation_energy_eV and bare_electron_affinity_eV that aren't known to be sound are left out."}, "run_times": ["structure search with the learned potential PET-MAD and D3 (168 atoms): 415 s on 16 vCPUs (AMD EPYC).", "r²SCAN+rVV10 potentials and edges of a bulk crystal in our DFT code, 2 runs (2 to 10 atoms): 5 to 10 s each on 16 vCPUs (AMD EPYC).", "HSE06 band edges of a bulk crystal in our DFT code, 2 runs (2 to 10 atoms): 6 to 10 s each on 16 vCPUs (AMD EPYC).", "r²SCAN+rVV10 relaxation of a slab in our DFT code, 5 runs (48 to 168 atoms): 65 to 705 s each on 16 vCPUs (Intel Xeon).", "r²SCAN+rVV10 single point of a slab in our DFT code, 5 runs (48 to 168 atoms): 69 to 822 s each on 16 vCPUs (Intel Xeon).", "HSE06 band edges of ZnTiO₃, at listed points and over the zone, in our DFT code (10 atoms): 15 s on 16 vCPUs (AMD EPYC).", "HSE06 band edges of InSb, at listed points and over the zone, in our DFT code (2 atoms): 8 s on 16 vCPUs (AMD EPYC).", "HSE06 band edges of InSb over the zone, without and with spin–orbit coupling, each started from r²SCAN, in our DFT code (2 atoms): 74 s on 16 vCPUs (Intel Xeon)."]}